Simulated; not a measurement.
{"series": "Guests on S's site in Ge4Se3S (P-1)", "what_changes": "the guest", "about": "These values are gathered from the members' own records, and the series may have further members that aren't given here. A pair of members is compared in the methods that have both. The methods disagree on it if two put it in opposite orders, each by more than any stated margin, and it's otherwise too close to tell if one is within that margin. Signs are counted likewise. A percentage is null where the mean size is within the margin. Agreement between methods doesn't show that they're right.", "quantities": [{"quantity": "the donor level, at which it stops being positive, in eV below the conduction-band bottom", "methods_and_checks": ["Each member is one guest atom in a supercell at one k-point, corrected for the cell's size, and usually by a larger cell in r²SCAN, which in narrow gaps has four. With VASP its structures were searched for in PBEsol and relaxed in r²SCAN, with rVV10 where that is named. The hybrids HSE06 and DD-RSH-CAM, in our DFT code, start mainly from those and from each other's, and r²SCAN's levels are set against HSE06's band edges, so the three aren't independent. Spin–orbit coupling is left out. Where an element has several sites, members may be on different ones. A value that isn't settled is left out, and the members' own records have further doubts. On 104 measured levels r²SCAN was 14% of the gap off on average, which passed our mark. It missed on 3d metals on a site and in Ge. On 105 measured levels HSE06 was 13% of the gap off on average, which passed our mark. It missed on 3d metals on a site, on interstitials and in Ge. On 98 measured levels DD-RSH-CAM was 16% of the gap off on average, which passed our mark. It missed on 3d metals on a site, on interstitials, in Ge, on single acceptors, on interstitial hydrogen and on 3d metals. The tests of the method as it's run here weren't blind: the calculation, and our rules for which values count, were refined after results on those cases had been seen, though nothing was fitted to them. In earlier blind tests against measurement, all three passed our mark on hydrogen and missed it on single donors, and r²SCAN passed it on 3d metals and missed it on single acceptors. A level in the gap is never negative, so the tally of signs says nothing here."], "members": [{"member": "H", "note": "It is (+1/−1) in each method.", "r²SCAN+rVV10": 0.71, "HSE06": 0.65, "DD-RSH-CAM": 0.6}, {"member": "B", "note": "It is (+1/−1) in each method.", "r²SCAN+rVV10": 1.2, "HSE06": 1.05, "DD-RSH-CAM": 1.04}, {"member": "C", "note": "None is counted, though there may be one, in each method."}, {"member": "N", "note": "None is counted, though there may be one, in each method."}, {"member": "O", "note": "None was found in each method."}, {"member": "F", "note": "It is (+1/−1) in each method.", "r²SCAN+rVV10": 0.53, "HSE06": 0.43, "DD-RSH-CAM": 0.41}, {"member": "Si", "note": "It is (+2/0) in r²SCAN+rVV10 and HSE06. It isn't settled in DD-RSH-CAM.", "r²SCAN+rVV10": 1.25, "HSE06": 1.19}, {"member": "P", "note": "None was found in each method."}, {"member": "Cl", "note": "A hydrogen-like model gives it in each method.", "r²SCAN+rVV10": 0.01, "HSE06": 0.01, "DD-RSH-CAM": 0.01}, {"member": "As", "note": "None was found in each method."}, {"member": "Br", "note": "A hydrogen-like model gives it in each method.", "r²SCAN+rVV10": 0.01, "HSE06": 0.01, "DD-RSH-CAM": 0.01}, {"member": "Sn", "note": "It is (+2/0) in each method.", "r²SCAN+rVV10": 1.17, "HSE06": 1.12, "DD-RSH-CAM": 1.05}, {"member": "Sb", "note": "None is counted, though there may be one, in each method."}, {"member": "Te", "note": "None was found in each method."}, {"member": "I", "note": "A hydrogen-like model gives it in each method.", "r²SCAN+rVV10": 0.01, "HSE06": 0.01, "DD-RSH-CAM": 0.01}, {"member": "Bi", "note": "A spread carrier makes it less sure in HSE06 and DD-RSH-CAM.", "r²SCAN+rVV10": 1.15, "HSE06": 1.26, "DD-RSH-CAM": 1.18}], "agreement": {"margin": 0.05, "all methods": {"on_each_member's_sign": {"agree": 6, "disagree": 0, "too_close_to_tell": 3}, "on_each_pair's_order": {"agree": 28, "disagree": 1, "too_close_to_tell": 7}}, "HSE06 against r²SCAN+rVV10": {"on_each_member's_sign": {"agree": 6, "disagree": 0, "too_close_to_tell": 3}, "on_each_pair's_order": {"agree": 28, "disagree": 1, "too_close_to_tell": 7}, "mean_difference": -0.0344, "mean_absolute_difference_as_percent_of_the_mean_size": 8.8, "mean_absolute_difference_in_changes_between_members_as_percent_of_their_mean_size": 13.3}, "DD-RSH-CAM against r²SCAN+rVV10": {"on_each_member's_sign": {"agree": 5, "disagree": 0, "too_close_to_tell": 3}, "on_each_pair's_order": {"agree": 22, "disagree": 0, "too_close_to_tell": 6}, "mean_difference": -0.06, "mean_absolute_difference_as_percent_of_the_mean_size": 11.3, "mean_absolute_difference_in_changes_between_members_as_percent_of_their_mean_size": 13.5}}}, {"quantity": "the acceptor level, at which it turns negative, in eV above the valence-band top", "methods_and_checks": ["Each member is one guest atom in a supercell at one k-point, corrected for the cell's size, and usually by a larger cell in r²SCAN, which in narrow gaps has four. With VASP its structures were searched for in PBEsol and relaxed in r²SCAN, with rVV10 where that is named. The hybrids HSE06 and DD-RSH-CAM, in our DFT code, start mainly from those and from each other's, and r²SCAN's levels are set against HSE06's band edges, so the three aren't independent. Spin–orbit coupling is left out. Where an element has several sites, members may be on different ones. A value that isn't settled is left out, and the members' own records have further doubts. On 104 measured levels r²SCAN was 14% of the gap off on average, which passed our mark. It missed on 3d metals on a site and in Ge. On 105 measured levels HSE06 was 13% of the gap off on average, which passed our mark. It missed on 3d metals on a site, on interstitials and in Ge. On 98 measured levels DD-RSH-CAM was 16% of the gap off on average, which passed our mark. It missed on 3d metals on a site, on interstitials, in Ge, on single acceptors, on interstitial hydrogen and on 3d metals. The tests of the method as it's run here weren't blind: the calculation, and our rules for which values count, were refined after results on those cases had been seen, though nothing was fitted to them. In earlier blind tests against measurement, all three passed our mark on hydrogen and missed it on single donors, and r²SCAN passed it on 3d metals and missed it on single acceptors. A level in the gap is never negative, so the tally of signs says nothing here."], "members": [{"member": "H", "note": "It is (+1/−1) in each method.", "r²SCAN+rVV10": 0.74, "HSE06": 0.82, "DD-RSH-CAM": 0.81}, {"member": "B", "note": "It is (+1/−1) in each method.", "r²SCAN+rVV10": 0.26, "HSE06": 0.41, "DD-RSH-CAM": 0.38}, {"member": "C", "note": "It is (0/−2) in r²SCAN+rVV10. A spread carrier makes it less sure in HSE06 and DD-RSH-CAM.", "r²SCAN+rVV10": 0.26, "HSE06": 0.31, "DD-RSH-CAM": 0.2}, {"member": "N", "note": "It rests on a trapped carrier's orbital in r²SCAN+rVV10.", "r²SCAN+rVV10": 0.17, "HSE06": 0.14, "DD-RSH-CAM": 0.17}, {"member": "O", "note": "None was found in each method."}, {"member": "F", "note": "It is (+1/−1) in each method.", "r²SCAN+rVV10": 0.93, "HSE06": 1.03, "DD-RSH-CAM": 1.0}, {"member": "Si", "note": "It is (0/−2) in r²SCAN+rVV10 and HSE06.", "r²SCAN+rVV10": 0.52, "HSE06": 0.6, "DD-RSH-CAM": 0.59}, {"member": "P", "note": "A hydrogen-like model gives it in r²SCAN+rVV10. A spread carrier makes it less sure in HSE06 and DD-RSH-CAM.", "r²SCAN+rVV10": 0.04, "HSE06": 0.17, "DD-RSH-CAM": 0.24}, {"member": "Cl", "note": "None is counted, though there may be one, in each method."}, {"member": "As", "note": "It is probably shallower than is given in r²SCAN+rVV10. A spread carrier makes it less sure in HSE06 and DD-RSH-CAM.", "r²SCAN+rVV10": 0.05, "HSE06": 0.15, "DD-RSH-CAM": 0.2}, {"member": "Br", "note": "None is counted, though there may be one, in each method."}, {"member": "Sn", "r²SCAN+rVV10": 0.72, "HSE06": 0.8, "DD-RSH-CAM": 0.8}, {"member": "Sb", "note": "A spread carrier makes it less sure in HSE06 and DD-RSH-CAM.", "r²SCAN+rVV10": 0.2, "HSE06": 0.35, "DD-RSH-CAM": 0.37}, {"member": "Te", "note": "None was found in each method."}, {"member": "I", "note": "None is counted, though there may be one, in each method."}, {"member": "Bi", "note": "A spread carrier makes it less sure in HSE06 and DD-RSH-CAM.", "r²SCAN+rVV10": 0.31, "HSE06": 0.47, "DD-RSH-CAM": 0.48}], "agreement": {"margin": 0.05, "all methods": {"on_each_member's_sign": {"agree": 9, "disagree": 0, "too_close_to_tell": 2}, "on_each_pair's_order": {"agree": 42, "disagree": 2, "too_close_to_tell": 11}}, "HSE06 against r²SCAN+rVV10": {"on_each_member's_sign": {"agree": 9, "disagree": 0, "too_close_to_tell": 2}, "on_each_pair's_order": {"agree": 46, "disagree": 0, "too_close_to_tell": 9}, "mean_difference": 0.0955, "mean_absolute_difference_as_percent_of_the_mean_size": 26.4, "mean_absolute_difference_in_changes_between_members_as_percent_of_their_mean_size": 17.6}, "DD-RSH-CAM against r²SCAN+rVV10": {"on_each_member's_sign": {"agree": 9, "disagree": 0, "too_close_to_tell": 2}, "on_each_pair's_order": {"agree": 42, "disagree": 2, "too_close_to_tell": 11}, "mean_difference": 0.0945, "mean_absolute_difference_as_percent_of_the_mean_size": 27.6, "mean_absolute_difference_in_changes_between_members_as_percent_of_their_mean_size": 26.1}}}, {"quantity": "formation energy from the elements at 0 K, with the Fermi level in mid-gap, in eV", "methods_and_checks": ["The guest comes from its element at 0 K, and any atom that it replaces returns to its own, so no compound limits their chemical potentials. The Fermi level is in the middle of HSE06's gap, and each method has its own lowest charge there. The elements have r²SCAN's structures and magnetic orders in each method, but for weak moments and moves worth under 0.05 eV, and any change that r²SCAN found in a larger supercell is added in each. Unless it's noted otherwise, the r²SCAN and rev-vdW-DF2 values are VASP's, shifted by our DFT code's difference from it on single points in r²SCAN. The HSE06 value comes from the same code and supercells as its levels, with no dispersion forces. The rev-vdW-DF2 value comes from single points in VASP on r²SCAN's structures and spins, at each charge within 0.5 eV of the lowest in r²SCAN. HSE06's and rev-vdW-DF2's formation energies haven't been checked against measurements."], "members": [{"member": "H", "r²SCAN+rVV10": 2.48, "HSE06": 2.26, "rev-vdW-DF2": 2.34}, {"member": "B", "note": "The charge in mid-gap is −2 in r²SCAN+rVV10, −2 in HSE06, −1 in rev-vdW-DF2.", "r²SCAN+rVV10": 3.33, "HSE06": 3.47, "rev-vdW-DF2": 3.36}, {"member": "C", "r²SCAN+rVV10": 3.22, "HSE06": 3.35, "rev-vdW-DF2": 3.35}, {"member": "N", "r²SCAN+rVV10": 1.49, "HSE06": 1.67, "rev-vdW-DF2": 1.6}, {"member": "O", "r²SCAN+rVV10": -1.12, "HSE06": -1.02, "rev-vdW-DF2": -1.14}, {"member": "F", "r²SCAN+rVV10": -1.33, "HSE06": -1.43, "rev-vdW-DF2": -1.43}, {"member": "Si", "r²SCAN+rVV10": 2.33, "HSE06": 2.36, "rev-vdW-DF2": 2.35}, {"member": "P", "r²SCAN+rVV10": 0.9, "HSE06": 0.89, "rev-vdW-DF2": 0.95}, {"member": "Cl", "r²SCAN+rVV10": 0.0, "HSE06": 0.12, "rev-vdW-DF2": -0.11}, {"member": "As", "r²SCAN+rVV10": 0.95, "HSE06": 0.92, "rev-vdW-DF2": 0.99}, {"member": "Br", "r²SCAN+rVV10": 0.54, "HSE06": 0.45, "rev-vdW-DF2": 0.43}, {"member": "Sn", "note": "The charge in mid-gap is −1 in r²SCAN+rVV10, 0 in HSE06, 0 in rev-vdW-DF2.", "r²SCAN+rVV10": 2.34, "HSE06": 2.34, "rev-vdW-DF2": 2.2}, {"member": "Sb", "r²SCAN+rVV10": 1.42, "HSE06": 1.38, "rev-vdW-DF2": 1.44}, {"member": "Te", "r²SCAN+rVV10": 0.65, "HSE06": 0.56, "rev-vdW-DF2": 0.65}, {"member": "I", "r²SCAN+rVV10": 1.09, "HSE06": 0.99, "rev-vdW-DF2": 0.94}, {"member": "Bi", "r²SCAN+rVV10": 1.79, "HSE06": 1.78, "rev-vdW-DF2": 1.76}], "agreement": {"margin": 0.1, "all methods": {"on_each_member's_sign": {"agree": 15, "disagree": 1}, "on_each_pair's_order": {"agree": 112, "disagree": 0, "too_close_to_tell": 8}}, "HSE06 against r²SCAN+rVV10": {"on_each_member's_sign": {"agree": 15, "disagree": 0, "too_close_to_tell": 1}, "on_each_pair's_order": {"agree": 113, "disagree": 0, "too_close_to_tell": 7}, "mean_difference": 0.000625, "mean_absolute_difference_as_percent_of_the_mean_size": 5.6, "mean_absolute_difference_in_changes_between_members_as_percent_of_their_mean_size": 8.1}, "rev-vdW-DF2 against r²SCAN+rVV10": {"on_each_member's_sign": {"agree": 15, "disagree": 0, "too_close_to_tell": 1}, "on_each_pair's_order": {"agree": 113, "disagree": 0, "too_close_to_tell": 7}, "mean_difference": -0.025, "mean_absolute_difference_as_percent_of_the_mean_size": 4.8, "mean_absolute_difference_in_changes_between_members_as_percent_of_their_mean_size": 6.7}}}, {"quantity": "its charge with the Fermi level in mid-gap", "methods_and_checks": ["Each member is one guest atom in a supercell at one k-point, corrected for the cell's size, and usually by a larger cell in r²SCAN, which in narrow gaps has four. With VASP its structures were searched for in PBEsol and relaxed in r²SCAN, with rVV10 where that is named. The hybrids HSE06 and DD-RSH-CAM, in our DFT code, start mainly from those and from each other's, and r²SCAN's levels are set against HSE06's band edges, so the three aren't independent. Spin–orbit coupling is left out. Where an element has several sites, members may be on different ones. A value that isn't settled is left out, and the members' own records have further doubts. On 104 measured levels r²SCAN was 14% of the gap off on average, which passed our mark. It missed on 3d metals on a site and in Ge. On 105 measured levels HSE06 was 13% of the gap off on average, which passed our mark. It missed on 3d metals on a site, on interstitials and in Ge. On 98 measured levels DD-RSH-CAM was 16% of the gap off on average, which passed our mark. It missed on 3d metals on a site, on interstitials, in Ge, on single acceptors, on interstitial hydrogen and on 3d metals. The tests of the method as it's run here weren't blind: the calculation, and our rules for which values count, were refined after results on those cases had been seen, though nothing was fitted to them. In earlier blind tests against measurement, all three passed our mark on hydrogen and missed it on single donors, and r²SCAN passed it on 3d metals and missed it on single acceptors. In the tallies, a charge of 0 or two equal charges count as too close to tell."], "members": [{"member": "H", "r²SCAN+rVV10": 1.0, "HSE06": 1.0, "DD-RSH-CAM": 1.0}, {"member": "B", "r²SCAN+rVV10": -2.0, "HSE06": -2.0, "DD-RSH-CAM": -1.0}, {"member": "C", "r²SCAN+rVV10": -2.0, "HSE06": -2.0, "DD-RSH-CAM": -2.0}, {"member": "N", "r²SCAN+rVV10": -1.0, "HSE06": -1.0, "DD-RSH-CAM": -1.0}, {"member": "O", "r²SCAN+rVV10": 0.0, "HSE06": 0.0, "DD-RSH-CAM": 0.0}, {"member": "F", "r²SCAN+rVV10": 1.0, "HSE06": 1.0, "DD-RSH-CAM": 1.0}, {"member": "Si", "r²SCAN+rVV10": -2.0, "HSE06": -2.0}, {"member": "P", "r²SCAN+rVV10": -1.0, "HSE06": -1.0, "DD-RSH-CAM": -1.0}, {"member": "Cl", "r²SCAN+rVV10": 1.0, "HSE06": 1.0, "DD-RSH-CAM": 1.0}, {"member": "As", "r²SCAN+rVV10": -1.0, "HSE06": -1.0, "DD-RSH-CAM": -1.0}, {"member": "Br", "r²SCAN+rVV10": 1.0, "HSE06": 1.0, "DD-RSH-CAM": 1.0}, {"member": "Sn", "r²SCAN+rVV10": -1.0, "HSE06": 0.0, "DD-RSH-CAM": 0.0}, {"member": "Sb", "r²SCAN+rVV10": -1.0, "HSE06": -1.0, "DD-RSH-CAM": -1.0}, {"member": "Te", "r²SCAN+rVV10": 0.0, "HSE06": 0.0, "DD-RSH-CAM": 0.0}, {"member": "I", "r²SCAN+rVV10": 1.0, "HSE06": 1.0, "DD-RSH-CAM": 1.0}, {"member": "Bi", "r²SCAN+rVV10": -1.0, "HSE06": -1.0, "DD-RSH-CAM": -1.0}], "agreement": {"all methods": {"on_each_member's_sign": {"agree": 13, "disagree": 0, "too_close_to_tell": 3}, "on_each_pair's_order": {"agree": 84, "disagree": 0, "too_close_to_tell": 36}}, "HSE06 against r²SCAN+rVV10": {"on_each_member's_sign": {"agree": 13, "disagree": 0, "too_close_to_tell": 3}, "on_each_pair's_order": {"agree": 89, "disagree": 0, "too_close_to_tell": 31}, "mean_difference": 0.0625, "mean_absolute_difference_as_percent_of_the_mean_size": 5.9, "mean_absolute_difference_in_changes_between_members_as_percent_of_their_mean_size": 9.6}, "DD-RSH-CAM against r²SCAN+rVV10": {"on_each_member's_sign": {"agree": 12, "disagree": 0, "too_close_to_tell": 3}, "on_each_pair's_order": {"agree": 71, "disagree": 0, "too_close_to_tell": 34}, "mean_difference": 0.133, "mean_absolute_difference_as_percent_of_the_mean_size": 13.3, "mean_absolute_difference_in_changes_between_members_as_percent_of_their_mean_size": 19.7}}}, {"quantity": "the distance from the guest to its nearest atom at that charge, in Å", "methods_and_checks": ["It is VASP's, in the first supercell, after a search in PBEsol, and wasn't checked against measurement. Each functional relaxes from the last one's structure, and stops once it's predicted to gain under 8 meV more (16 in r²SCAN, after its first step), so distances may be a few hundredths of an Å off its own minimum, or still the last one's."], "members": [{"member": "H", "r²SCAN+rVV10": 1.8}, {"member": "B", "r²SCAN+rVV10": 2.12}, {"member": "C", "r²SCAN+rVV10": 2.02}, {"member": "N", "r²SCAN+rVV10": 1.93}, {"member": "O", "r²SCAN+rVV10": 2.0}, {"member": "F", "r²SCAN+rVV10": 2.05}, {"member": "Si", "r²SCAN+rVV10": 2.46}, {"member": "P", "r²SCAN+rVV10": 2.44}, {"member": "Cl", "r²SCAN+rVV10": 2.52}, {"member": "As", "r²SCAN+rVV10": 2.52}, {"member": "Br", "r²SCAN+rVV10": 2.66}, {"member": "Sn", "r²SCAN+rVV10": 2.68}, {"member": "Sb", "r²SCAN+rVV10": 2.69}, {"member": "Te", "r²SCAN+rVV10": 2.73}, {"member": "I", "r²SCAN+rVV10": 2.81}, {"member": "Bi", "r²SCAN+rVV10": 2.75}]}]}